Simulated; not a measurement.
{"formula": "CsU2Se4", "space_group": "P2/m", "property": "a calculation that gave no result", "of": {"calculation": "relaxation and ground state"}, "method": {"name": "r²SCAN+rVV10", "program": "dft"}, "structure": {"left_out_as_possibly_compressed": true, "relaxed_in": null, "starting_structure": "a guess, made by putting other elements into another crystal's structure, and relaxing or resizing it with learned potentials"}, "notes_on_the_results": {"notes": ["The electrons settled in another state when the bands were calculated."]}, "run_times": {"relaxation_and_ground_state": ["The learned potential PET-OMat, first guess at the structure, which DFT may not use (7 atoms): 7 s on 4 vCPUs (AMD EPYC).", "r²SCAN+rVV10 single point (7 atoms, 36 k-points, spin-polarised): 1.9 min on 4 vCPUs (Intel Xeon).", "r²SCAN+rVV10 single point, 10 runs (spin-polarised, light settings): from 33 s (7 atoms, 192 k-points) to 8.1 min (28 atoms, 48 k-points) on 16 vCPUs, summing to 26 min.", "r²SCAN+rVV10 relaxation, 5 runs (spin-polarised): from 4.2 min (7 atoms, 144 k-points, 9 steps) to 24 min (14 atoms, 192 k-points, 6 steps) on 16 vCPUs (Intel Xeon), summing to 60 min.", "r²SCAN+rVV10 relaxation, 4 runs (14 atoms, spin-polarised): from 37 min (72 k-points, 8 steps) to 2.1 h (72 k-points, 17 steps) on 32 vCPUs (Intel Xeon), summing to 5.5 h.", "r²SCAN+rVV10 single point (7 atoms, 168 k-points, light settings): 25 s on 4 vCPUs (Intel Xeon).", "r²SCAN+rVV10 single point, 3 runs (spin-polarised, light settings): from 19 s (14 atoms, 84 k-points) to 54 s (28 atoms, 48 k-points) on 16 vCPUs, summing to 1.8 min.", "r²SCAN+rVV10 relaxation, with its SCF unconverged, 4 runs (14 atoms, spin-polarised): from 3.6 min (72 k-points) to 11 min (192 k-points) on 16 vCPUs (Intel Xeon), summing to 26 min.", "r²SCAN+rVV10 single point with band energies, 3 runs (14 atoms, 192 k-points, bands at 157 k-points, spin-polarised): 3.2 to 14 min each on 16 vCPUs (Intel Xeon), summing to 24 min.", "r²SCAN+rVV10 single point with band energies, 2 runs (14 atoms, 192 k-points, bands at 157 k-points, spin-polarised): 10 to 50 min each on 32 vCPUs (Intel Xeon).", "Together these used 244 vCPU-hours."]}}